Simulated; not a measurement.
{"material": "amorphous Ge₂₂Sb₁₅Te₃₃.₄Se₂₉.₆", "family": "chalcogenide glasses", "design": {"Ge": 22, "As": 0, "Sb": 15, "Si": 0, "Ga": 0, "chalcogens": {"Te": 53, "Se": 47}}, "nominal_atomic_percent": {"Ge": 22, "Sb": 15, "Te": 33.39, "Se": 29.61}, "method": "One small cell of this glass, which a learned potential quenched from the melt. r²SCAN-D3 in the DFT code relaxed the atoms without spin, in a cell whose volume the potential had set, and HSE06 was run on the result. A gap lies between a cell's highest filled and lowest empty levels at Γ. The gap without tail states leaves about four orbitals per hundred atoms out of each band. The formation energy is from the elements' crystals, with no correction. The quench is many orders of magnitude faster than any real melt's, and the glass has no hydrogen or pores, so a deposited film may be denser or lighter. This composition may crystallise or unmix when it is really melted. In tests r²SCAN-D3 lowered the potential's resting cells by 20 to 75 meV/atom, so the potential's structures are approximate.", "check_against_measurements": "None of these values has been checked against measurements.", "atoms_in_the_cell": {"Ge": 17, "Sb": 12, "Se": 24, "Te": 27}, "shows_crystalline_order": false, "formation_energy_ev_per_atom": -0.083, "r2scan_gap_ev": 0.847, "r2scan_gap_without_tail_states_ev": 1.335, "hse06_gap_ev": 1.19, "hse06_gap_without_tail_states_ev": 1.717, "relaxation": {"converged": true, "steps": 15, "energy_change_ev": -3.13, "largest_force_left_ev_per_angstrom": 0.047}, "structure_from_the_learned_potential": {"cubic_cell_side_angstrom": 13.805, "positions_angstrom": {"Ge": [[4.38, 10.473, 11.858], [3.262, 7.189, 10.496], [3.039, 5.789, 5.663], [1.132, 9.021, 4.071], [0.211, 6.189, 12.469], [6.409, 12.244, 13.675], [13.781, 6.522, 2.984], [13.299, 6.247, 6.975], [10.146, 1.104, 5.956], [2.698, 3.863, 9.103], [7.751, 9.797, 8.234], [1.36, 9.084, 7.809], [3.771, 0.979, 11.134], [6.831, 5.821, 0.099], [5.082, 5.462, 3.289], [1.744, 8.881, 0.126], [9.335, 7.188, 7.052]], "Sb": [[2.035, 2.902, 13.384], [10.376, 4.686, 12.742], [1.191, 12.71, 1.88], [7.487, 1.009, 8.237], [8.208, 1.355, 12.854], [7.329, 2.693, 4.71], [12.572, 11.911, 9.004], [7.007, 8.413, 4.684], [12.068, 0.575, 11.638], [7.231, 12.273, 5.07], [12.761, 1.914, 2.94], [8.515, 8.038, 11.252]], "Se": [[12.066, 11.795, 11.577], [10.066, 2.579, 0.423], [5.377, 5.141, 5.662], [8.261, 10.527, 10.427], [4.719, 9.017, 10.014], [5.874, 1.003, 6.086], [5.792, 7.592, 2.511], [7.258, 7.402, 8.278], [2.721, 9.425, 2.185], [9.614, 1.063, 10.716], [12.889, 0.665, 9.165], [6.03, 10.973, 7.125], [13.129, 8.746, 6.584], [8.833, 6.525, 4.808], [3.476, 1.605, 8.863], [4.491, 2.812, 12.431], [1.06, 7.523, 9.612], [9.348, 13.14, 7.375], [2.071, 10.663, 12.38], [1.691, 4.214, 6.926], [4.455, 5.423, 9.422], [2.653, 5.317, 3.328], [8.728, 12.666, 13.734], [5.688, 9.956, 13.776]], "Te": [[4.758, 11.908, 3.59], [6.13, 3.691, 1.7], [1.23, 11.769, 4.738], [1.56, 11.499, 8.738], [0.73, 3.799, 10.909], [9.127, 0.772, 3.544], [2.973, 6.641, 13.112], [9.242, 8.919, 0.081], [12.312, 8.929, 2.751], [12.392, 12.046, 5.547], [3.281, 8.429, 6.103], [9.996, 9.729, 6.938], [10.993, 5.763, 8.633], [12.326, 5.17, 4.706], [5.231, 13.783, 1.678], [11.277, 7.762, 10.559], [8.571, 10.324, 3.36], [5.552, 12.829, 11.094], [1.763, 1.542, 2.762], [12.245, 13.206, 1.722], [1.642, 0.222, 12.515], [13.252, 4.829, 0.91], [12.78, 1.14, 5.772], [9.408, 6.347, 1.129], [9.0, 3.217, 7.107], [7.77, 4.597, 11.598], [12.929, 8.896, 0.049]]}}, "structure_relaxed_by_dft": {"cubic_cell_side_angstrom": 13.805, "positions_angstrom": {"Ge": [[4.19, 10.773, 11.414], [3.024, 6.988, 10.651], [3.292, 5.822, 5.72], [1.729, 9.043, 4.022], [13.514, 6.25, 12.998], [6.296, 12.484, 13.631], [13.702, 5.943, 3.715], [13.263, 5.736, 7.38], [10.481, 1.584, 6.361], [2.48, 3.706, 8.984], [7.752, 9.98, 8.18], [1.302, 8.846, 7.892], [3.767, 1.097, 11.255], [6.634, 5.899, 13.633], [5.245, 5.819, 3.166], [1.8, 8.89, 0.11], [9.384, 7.299, 7.114]], "Sb": [[1.366, 2.653, 13.166], [10.238, 4.542, 12.436], [1.703, 12.797, 1.707], [7.11, 0.825, 7.984], [8.327, 1.441, 13.086], [7.406, 2.958, 4.817], [12.592, 11.847, 8.772], [7.34, 8.55, 4.64], [12.086, 0.495, 11.457], [7.572, 12.514, 4.921], [12.709, 1.668, 2.701], [7.957, 8.075, 11.191]], "Se": [[11.972, 11.72, 11.319], [10.25, 2.708, 0.521], [5.649, 5.474, 5.515], [7.792, 10.58, 10.462], [4.75, 8.528, 10.427], [5.747, 1.115, 5.734], [6.287, 7.824, 2.389], [7.23, 7.579, 8.158], [3.01, 9.575, 1.963], [9.595, 1.189, 10.822], [12.845, 0.621, 8.942], [6.165, 11.261, 6.986], [13.203, 8.23, 6.564], [9.148, 6.603, 4.857], [3.531, 1.56, 8.914], [3.92, 2.947, 12.704], [0.851, 7.428, 9.764], [9.273, 13.276, 7.28], [1.812, 10.294, 12.09], [2.086, 3.944, 6.583], [4.203, 5.199, 9.623], [2.777, 5.916, 3.351], [8.649, 12.717, 0.145], [5.53, 10.295, 13.479]], "Te": [[5.023, 11.747, 3.551], [6.14, 3.922, 1.675], [1.757, 11.879, 4.549], [1.633, 11.329, 8.488], [0.357, 3.809, 10.45], [9.447, 1.182, 3.847], [2.534, 6.385, 13.21], [9.297, 8.914, 13.625], [12.817, 8.622, 3.206], [12.774, 11.908, 5.125], [3.575, 8.174, 6.796], [10.178, 9.751, 7.298], [10.747, 5.686, 8.699], [11.983, 4.558, 5.236], [5.057, 0.024, 1.761], [10.767, 7.594, 10.765], [8.996, 10.489, 3.494], [6.05, 13.689, 11.257], [1.806, 1.78, 2.387], [12.623, 12.962, 1.444], [1.629, 13.758, 12.258], [12.891, 4.93, 1.383], [13.074, 0.818, 5.473], [9.217, 6.28, 0.731], [8.131, 3.435, 7.553], [7.543, 4.33, 11.559], [12.991, 8.803, 0.436]]}}, "run_times": ["a learned potential's quench at 0.5 K/ps in LAMMPS, 4 melts to a run, 4 runs (399 to 401 atoms): 6,137 to 6,217 s each on 4 vCPUs (AMD EPYC).", "a learned potential's quench of 6 small cells in LAMMPS (81 atoms): 215 s on 4 vCPUs (AMD EPYC).", "r²SCAN-D3 relaxation, 6 runs (78 to 81 atoms): 128 to 407 s each on 16 vCPUs (AMD EPYC, Intel Xeon).", "r²SCAN-D3 single point, 6 runs (78 to 81 atoms): 12 to 16 s each on 16 vCPUs (AMD EPYC).", "HSE06 single point, 6 runs (78 to 81 atoms): 32 to 49 s each on 16 vCPUs (AMD EPYC)."]}